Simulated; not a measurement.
{"material": "Fm-3m ZrC(100) on P-3m1 TiS₂(0001)", "family": "metals on semiconductors and insulators", "design": {"substrate": "TiS2", "film": "ZrC", "fit": 1}, "method": "One abrupt interface between two stoichiometric slabs in vacuum, at 0 K, with the film strained to the substrate. Indices are on the axes of each space group's standard setting. Each crystal was relaxed beforehand in r²SCAN+rVV10 in VASP. The learned potential PET-MAD ranked its faces and endings, and with D3 chose the arrangement, and but for magnetic metals and some other magnets set the film's thinning and inner displacements and each slab's far face, which DFT holds as they are. r²SCAN+rVV10 in our DFT code (PAW, 480 eV, dipole correction) relaxed up to 6 Å on each side of the interface, and the same atoms of each slab alone, for up to three pairs of endings. The values are those of the pair with the highest work of separation less the cost of its two cuts, which is the potential's less what the bare slabs gain in DFT. Band edges are those of the unstrained bulk crystals in HSE06, plus any spin–orbit shift from r²SCAN in VASP, lined up by the atoms' potentials in each slab's middle, and followed to the interface along any field there.", "check_against_measurements": {"summary": "The barriers were compared with published measurements on 249 pairs, whatever face was measured and with a pair's two barriers related by its measured gap, and were 0.45 eV off for electrons and 0.53 for holes (root mean square), with the largest misses on wide gaps. Their differences between two substrates under one metal beat predicting none, though for electrons only narrowly without the gaps of over 5 eV, but those between two metals on one substrate didn't: they were 0.44 eV off against 0.38, though 70% of those measured at 0.2 eV or more had the right sign. The works were compared with those of 62 pairs, mostly from liquid drops on ceramics or glass and then raised by 28% (the median by which the solid metals' calculated surface energies exceed their liquids' measured surface tensions), and were 0.76 J/m² too high on average, most of all on nitrides, SiC and diamond, and their differences were worse than predicting none (1.04 against 0.54 J/m²). The dipole is unchecked. Where two metals' barriers were calculated to differ by 0.65 eV or more, the measured difference was typically a third of that, so a ranking of metals is the calculation's, and may not hold in real contacts. The 25 electron barriers that were calculated at 0.6 eV or less, with 1.5 eV or more for holes, were 0.5 eV too low on average. About a fifth of the library was added after this comparison: most of its magnets, ordered alloys and semimetals, every crystal of over 24 atoms, and those with Pr, Nd or a noble gas. Eleven electron barriers with those metals, seven of them Cr's, were then 0.77 eV off, or 0.43 without Cr on BN, which was 2.2 eV too low. Three more were stopped unfinished.", "properties": {"electron barrier": {"bar": "missed, with an error in a change of substrate of 0.63 eV, against a bar of 0.40 and 1.31 for predicting no change", "least_change_taken_as_resolved": "0.65 eV"}, "hole barrier": {"bar": "missed, with an error in a change of substrate of 0.80 eV, against a bar of 0.40 and 1.71 for predicting no change", "least_change_taken_as_resolved": "0.8 eV"}}, "failed": {"a barrier's change between two metals on one substrate": "an error of 0.44 eV, against a bar of 0.40 and 0.38 for predicting no change", "work of separation": "an error in a change of 1.04 J/m², against a bar of 0.45 and 0.54 for predicting no change"}}, "warnings": ["Nothing tests how far the two crystals would react in time, or whether this interface could be grown. Other faces, endings or oxygen contents can give very different values."], "caution": "Some of these results are doubtful; see the notes after them.", "substrate": {"formula": "TiS2", "space_group": "P-3m1", "lattice_lengths_A": [3.412, 3.412, 5.724], "face": "(0001)", "cells_in_the_ending": 1, "outer_planes_before_relaxing": "S, Ti at 1.4 Å, S at 2.8 Å", "on_the_relaxed_bare_face": "each element's outermost atom lies at a depth of 0.0 Å for S and 1.4 Å for Ti", "hse06_gap_eV": 0.61, "r2scan_rvv10_gap_without_spin_orbit_coupling_eV": 0.12, "spin_orbit_coupling_included": false, "bare_ionisation_energy_eV": 6.28, "bare_electron_affinity_eV": 5.67}, "film": {"formula": "ZrC", "space_group": "Fm-3m", "lattice_lengths_A": [4.705, 4.705, 4.705], "face": "(100)", "cells_in_the_ending": 1, "outer_planes_before_relaxing": "ZrC, ZrC at 2.4 Å", "on_the_relaxed_bare_face": "each element's outermost atom lies at a depth of 0.0 Å for C and 0.1 Å for Zr", "note": "The lattice lengths are the unstrained crystal's, and the bare levels the strained film's.", "bare_work_function_eV": 4.1}, "fit": "11 cells of ZrC(100) on 12 of TiS₂(0001), with [01-2] along [11-20], in 121.0 Å² and 254 atoms; the film is strained by +2.6% and −3.1% in the plane and +0.4% along its normal", "values": {"electron_barrier_eV": 0.27, "hole_barrier_eV": 0.35, "work_of_separation_J_per_m2": 0.84, "shortest_distance_across_A": 2.74, "interface_dipole_eV": -1.83}, "standard_errors": {"electron_barrier_eV": 0.2, "hole_barrier_eV": 0.2, "interface_dipole_eV": 0.2}, "definitions": {"electron_barrier_eV": "The substrate's conduction edge less the Fermi level.", "hole_barrier_eV": "The Fermi level less the substrate's valence edge.", "work_of_separation_J_per_m2": "The energy to part the interface into two relaxed slabs, with the film still strained.", "shortest_distance_across_A": "The shortest distance between an atom of the substrate and one of the film.", "interface_dipole_eV": "How far joining raises the film's levels against the substrate's, from where a common vacuum level puts them.", "standard_errors": "Rough allowances for tied endings, a field in a slab, charge in r²SCAN's bands or a semimetal's gap on the k-mesh. They aren't statistical, and leave out the method's own error."}, "search": ["the learned potential PET-MAD, with D3's dispersion, relaxed 32 placings, and has a work of separation of 1.11 J/m² for this one", "TiS₂ ends, before relaxing and in one cell of its face, in S, Ti at 1.4 Å, S at 2.8 Å", "ZrC ends, before relaxing and in one cell of its face, in ZrC, ZrC at 2.4 Å"], "other_endings": [], "bonding": "shortest distance across 2.74 Å (Zr–S, the film's atom first); contacts within 1.17 times their covalent radii and 0.7 Å of both atoms' shortest: Zr–S 9.1 per nm² at 2.74–3.22 Å", "structure": {"cell_A": [[-10.237, 0.0, 0.0], [3.412, -11.82, 0.0], [0.0, 0.0, 46.08]], "symbols": "S Ti S S Ti S S Ti S S Ti S S Ti S S Ti S S Ti S S Ti S S Ti S S Ti S S Ti S S Ti S S Ti S S Ti S S Ti S S Ti S S Ti S S Ti S S Ti S S Ti S S Ti S S Ti S S Ti S S Ti S S Ti S S Ti S S Ti S S Ti S S Ti S S Ti S S Ti S S Ti S S Ti S S Ti S S Ti S S Ti S S Ti S S Ti S S Ti S S Ti S S Ti S S Ti S S Ti S S Ti S S Ti S S Ti S S Ti S S Ti S Zr C Zr C Zr C Zr C Zr C Zr C Zr C Zr C Zr C Zr C Zr C Zr C Zr C Zr C Zr C Zr C Zr C Zr C Zr C Zr C Zr C Zr C Zr C Zr C Zr C Zr C Zr C Zr C Zr C Zr C Zr C Zr C Zr C Zr C Zr C Zr C Zr C Zr C Zr C Zr C Zr C Zr C Zr C Zr C Zr C Zr C Zr C Zr C Zr C Zr C Zr C Zr C Zr C Zr C Zr C", "substrate_atoms": 144, "positions_from_the_learned_potential_A": [[-3.41, -7.89, 6.98], [-5.12, -8.88, 8.39], [-5.12, -6.9, 9.79], [-3.41, -7.88, 12.7], [-5.12, -8.87, 14.11], [-5.12, -6.9, 15.52], [-3.41, -7.88, 18.43], [-5.12, -8.87, 19.84], [-5.12, -6.9, 21.24], [-3.42, -7.9, 24.14], [-5.12, -8.87, 25.54], [-5.19, -6.9, 26.97], [-5.12, -4.93, 6.98], [-6.83, -5.92, 8.39], [-6.83, -3.94, 9.79], [-5.12, -4.93, 12.7], [-6.82, -5.91, 14.11], [-6.82, -3.94, 15.52], [-5.12, -4.93, 18.43], [-6.82, -5.91, 19.84], [-6.82, -3.94, 21.24], [-5.19, -4.93, 24.12], [-6.89, -5.92, 25.51], [-6.84, -3.95, 26.99], [-6.83, -1.98, 6.98], [-8.54, -2.97, 8.39], [-8.53, -0.99, 9.79], [-6.82, -1.97, 12.7], [-8.53, -2.96, 14.11], [-8.53, -0.98, 15.52], [-6.82, -1.97, 18.43], [-8.53, -2.96, 19.84], [-8.53, -0.98, 21.24], [-6.81, -1.93, 24.15], [-8.52, -2.91, 25.54], [-8.45, -0.95, 26.99], [-0.0, -7.89, 6.98], [-1.71, -8.88, 8.39], [-1.71, -6.9, 9.79], [0.0, -7.88, 12.7], [-1.71, -8.87, 14.11], [-1.71, -6.9, 15.52], [0.0, -7.88, 18.43], [-1.71, -8.87, 19.84], [-1.71, -6.9, 21.24], [-0.0, -7.86, 24.17], [-1.7, -8.83, 25.55], [-1.76, -6.82, 26.98], [-1.71, -4.93, 6.98], [-3.42, -5.92, 8.39], [-3.41, -3.94, 9.79], [-1.71, -4.93, 12.7], [-3.41, -5.91, 14.11], [-3.41, -3.94, 15.52], [-1.71, -4.93, 18.43], [-3.41, -5.91, 19.84], [-3.41, -3.94, 21.24], [-1.74, -4.93, 24.1], [-3.47, -5.9, 25.47], [-3.46, -3.98, 26.92], [-3.41, -1.98, 6.98], [-5.12, -2.97, 8.39], [-5.12, -0.99, 9.79], [-3.41, -1.97, 12.7], [-5.12, -2.96, 14.11], [-5.12, -0.98, 15.52], [-3.41, -1.97, 18.43], [-5.12, -2.96, 19.84], [-5.12, -0.98, 21.24], [-3.43, -1.97, 24.12], [-5.13, -2.97, 25.51], [-5.06, -1.01, 27.01], [-1.71, -10.84, 6.98], [-6.83, -0.01, 8.39], [-3.41, -9.85, 9.79], [-1.71, -10.84, 12.7], [-6.82, 0.0, 14.11], [-3.41, -9.85, 15.52], [-1.71, -10.84, 18.43], [-6.82, 0.0, 19.84], [-3.41, -9.85, 21.24], [-1.66, -10.81, 24.18], [-3.35, -11.8, 25.56], [-3.38, -9.8, 27.02], [-6.83, -7.89, 6.98], [1.7, -8.88, 8.39], [1.7, -6.9, 9.79], [-6.82, -7.88, 12.7], [1.71, -8.87, 14.11], [1.71, -6.9, 15.52], [-6.82, -7.88, 18.43], [1.71, -8.87, 19.84], [1.71, -6.9, 21.24], [-6.85, -7.9, 24.16], [1.69, -8.89, 25.53], [1.65, -6.88, 26.98], [-8.53, -4.93, 6.98], [-0.0, -5.92, 8.39], [-0.0, -3.94, 9.79], [-8.53, -4.93, 12.7], [0.0, -5.91, 14.11], [0.0, -3.94, 15.52], [-8.53, -4.93, 18.43], [0.0, -5.91, 19.84], [0.0, -3.94, 21.24], [-8.56, -4.89, 24.15], [-0.05, -5.85, 25.52], [-0.02, -3.88, 26.95], [-0.0, -1.98, 6.98], [-1.71, -2.97, 8.39], [-1.71, -0.99, 9.79], [0.0, -1.97, 12.7], [-1.71, -2.96, 14.11], [-1.71, -0.98, 15.52], [0.0, -1.97, 18.43], [-1.71, -2.96, 19.84], [-1.71, -0.98, 21.24], [0.03, -1.95, 24.12], [-1.71, -2.96, 25.47], [-1.66, -1.05, 26.97], [1.7, -10.84, 6.98], [-3.42, -0.01, 8.39], [-0.0, -9.85, 9.79], [1.71, -10.84, 12.7], [-3.41, 0.0, 14.11], [0.0, -9.85, 15.52], [1.71, -10.84, 18.43], [-3.41, 0.0, 19.84], [0.0, -9.85, 21.24], [1.74, -10.85, 24.16], [-3.36, -0.03, 25.53], [0.01, -9.86, 27.0], [-5.12, -10.84, 6.98], [-0.0, -0.01, 8.39], [-6.83, -9.85, 9.79], [-5.12, -10.84, 12.7], [0.0, 0.0, 14.11], [-6.82, -9.85, 15.52], [-5.12, -10.84, 18.43], [0.0, 0.0, 19.84], [-6.82, -9.85, 21.24], [-5.07, -10.83, 24.17], [-10.17, -0.02, 25.54], [-6.82, -9.88, 27.0], [-4.98, -4.52, 39.03], [-7.0, -5.6, 39.1], [-7.0, -5.6, 36.73], [-4.98, -4.53, 36.76], [-4.98, -4.52, 34.4], [-6.99, -5.6, 34.4], [-6.99, -5.6, 32.05], [-4.97, -4.52, 32.0], [-4.98, -4.51, 29.68], [-6.98, -5.62, 29.79], [-5.91, -7.75, 39.03], [2.31, -8.82, 39.1], [2.31, -8.82, 36.73], [-5.91, -7.75, 36.76], [-5.91, -7.75, 34.4], [2.31, -8.82, 34.4], [2.31, -8.82, 32.06], [-5.9, -7.74, 32.02], [-5.9, -7.73, 29.7], [2.31, -8.81, 29.8], [1.22, -6.67, 39.03], [-0.79, -7.75, 39.1], [-0.79, -7.75, 36.73], [1.22, -6.67, 36.76], [1.23, -6.67, 34.4], [-0.79, -7.75, 34.4], [-0.79, -7.75, 32.06], [1.23, -6.68, 32.05], [1.24, -6.69, 29.72], [-0.78, -7.77, 29.79], [-1.88, -5.6, 39.03], [-3.89, -6.68, 39.1], [-3.9, -6.67, 36.73], [-1.88, -5.6, 36.76], [-1.88, -5.6, 34.4], [-3.89, -6.67, 34.4], [-3.89, -6.67, 32.05], [-1.87, -5.6, 32.02], [-1.86, -5.63, 29.69], [-3.87, -6.67, 29.78], [-7.15, -0.23, 39.03], [-9.17, -1.3, 39.1], [-9.17, -1.3, 36.73], [-7.15, -0.23, 36.76], [-7.15, -0.23, 34.4], [-9.17, -1.3, 34.4], [-9.17, -1.3, 32.04], [-7.16, -0.23, 32.01], [-7.16, -0.23, 29.67], [-9.2, -1.32, 29.78], [-6.84, -10.97, 39.03], [-2.03, -0.23, 39.1], [-2.03, -0.22, 36.73], [-6.84, -10.97, 36.76], [-6.84, -10.97, 34.4], [-2.03, -0.23, 34.4], [-2.04, -0.22, 32.06], [-6.84, -10.97, 32.02], [-6.85, -10.94, 29.69], [-2.06, -0.18, 29.8], [0.29, -9.9, 39.03], [-1.72, -10.97, 39.1], [-1.72, -10.97, 36.73], [0.29, -9.9, 36.76], [0.29, -9.9, 34.4], [-1.72, -10.97, 34.4], [-1.73, -10.97, 32.05], [0.29, -9.89, 32.06], [0.29, -9.89, 29.72], [-1.74, -10.96, 29.79], [-2.81, -8.82, 39.03], [-4.82, -9.9, 39.1], [-4.83, -9.9, 36.73], [-2.81, -8.82, 36.76], [-2.81, -8.82, 34.4], [-4.82, -9.9, 34.4], [-4.83, -9.9, 32.05], [-2.81, -8.83, 32.02], [-2.81, -8.84, 29.69], [-4.84, -9.9, 29.78], [-8.08, -3.45, 39.03], [0.14, -4.53, 39.1], [0.14, -4.52, 36.73], [-8.08, -3.45, 36.76], [-8.08, -3.45, 34.4], [0.14, -4.52, 34.4], [0.14, -4.53, 32.05], [-8.08, -3.46, 32.01], [-8.08, -3.47, 29.69], [0.16, -4.57, 29.79], [-0.95, -2.38, 39.03], [-2.96, -3.45, 39.1], [-2.96, -3.45, 36.73], [-0.95, -2.38, 36.76], [-0.95, -2.38, 34.4], [-2.96, -3.45, 34.4], [-2.96, -3.44, 32.04], [-0.95, -2.38, 32.01], [-0.96, -2.37, 29.69], [-2.95, -3.41, 29.78], [-4.05, -1.3, 39.03], [-6.07, -2.38, 39.1], [-6.07, -2.37, 36.73], [-4.05, -1.3, 36.76], [-4.05, -1.3, 34.4], [-6.06, -2.38, 34.4], [-6.07, -2.37, 32.05], [-4.06, -1.29, 32.02], [-4.06, -1.27, 29.7], [-6.08, -2.37, 29.78]], "relaxed_positions_A": [[-3.41, -7.89, 6.98], [-5.12, -8.88, 8.39], [-5.12, -6.9, 9.79], [-3.41, -7.88, 12.7], [-5.12, -8.87, 14.11], [-5.12, -6.9, 15.52], [-3.41, -7.88, 18.43], [-5.12, -8.87, 19.84], [-5.12, -6.9, 21.24], [-3.42, -7.9, 24.15], [-5.12, -8.87, 25.54], [-5.19, -6.9, 26.97], [-5.12, -4.93, 6.98], [-6.83, -5.92, 8.39], [-6.83, -3.94, 9.79], [-5.12, -4.93, 12.7], [-6.82, -5.91, 14.11], [-6.82, -3.94, 15.52], [-5.12, -4.93, 18.43], [-6.82, -5.91, 19.84], [-6.82, -3.94, 21.24], [-5.17, -4.93, 24.12], [-6.86, -5.89, 25.5], [-6.85, -3.94, 26.98], [-6.83, -1.98, 6.98], [-8.54, -2.97, 8.39], [-8.53, -0.99, 9.79], [-6.82, -1.97, 12.7], [-8.53, -2.96, 14.11], [-8.53, -0.98, 15.52], [-6.82, -1.97, 18.43], [-8.53, -2.96, 19.84], [-8.53, -0.98, 21.24], [-6.8, -1.94, 24.14], [-8.54, -2.93, 25.51], [-8.46, -0.96, 26.96], [-0.0, -7.89, 6.98], [-1.71, -8.88, 8.39], [-1.71, -6.9, 9.79], [0.0, -7.88, 12.7], [-1.71, -8.87, 14.11], [-1.71, -6.9, 15.52], [0.0, -7.88, 18.43], [-1.71, -8.87, 19.84], [-1.71, -6.9, 21.24], [-0.0, -7.88, 24.16], [-1.7, -8.84, 25.55], [-1.75, -6.82, 26.98], [-1.71, -4.93, 6.98], [-3.42, -5.92, 8.39], [-3.41, -3.94, 9.79], [-1.71, -4.93, 12.7], [-3.41, -5.91, 14.11], [-3.41, -3.94, 15.52], [-1.71, -4.93, 18.43], [-3.41, -5.91, 19.84], [-3.41, -3.94, 21.24], [-1.74, -4.94, 24.09], [-3.45, -5.9, 25.49], [-3.46, -3.97, 26.91], [-3.41, -1.98, 6.98], [-5.12, -2.97, 8.39], [-5.12, -0.99, 9.79], [-3.41, -1.97, 12.7], [-5.12, -2.96, 14.11], [-5.12, -0.98, 15.52], [-3.41, -1.97, 18.43], [-5.12, -2.96, 19.84], [-5.12, -0.98, 21.24], [-3.43, -1.96, 24.12], [-5.13, -2.95, 25.51], [-5.05, -1.0, 27.01], [-1.71, -10.84, 6.98], [-6.83, -0.01, 8.39], [-3.41, -9.85, 9.79], [-1.71, -10.84, 12.7], [-6.82, 0.0, 14.11], [-3.41, -9.85, 15.52], [-1.71, -10.84, 18.43], [-6.82, 0.0, 19.84], [-3.41, -9.85, 21.24], [-1.66, -10.82, 24.18], [-3.37, -11.81, 25.55], [-3.38, -9.81, 27.01], [-6.83, -7.89, 6.98], [1.7, -8.88, 8.39], [1.7, -6.9, 9.79], [-6.82, -7.88, 12.7], [1.71, -8.87, 14.11], [1.71, -6.9, 15.52], [-6.82, -7.88, 18.43], [1.71, -8.87, 19.84], [1.71, -6.9, 21.24], [-6.84, -7.9, 24.15], [1.72, -8.86, 25.53], [1.66, -6.87, 26.98], [-8.53, -4.93, 6.98], [-0.0, -5.92, 8.39], [-0.0, -3.94, 9.79], [-8.53, -4.93, 12.7], [0.0, -5.91, 14.11], [0.0, -3.94, 15.52], [-8.53, -4.93, 18.43], [0.0, -5.91, 19.84], [0.0, -3.94, 21.24], [-8.55, -4.92, 24.12], [-0.03, -5.87, 25.51], [-0.02, -3.89, 26.91], [-0.0, -1.98, 6.98], [-1.71, -2.97, 8.39], [-1.71, -0.99, 9.79], [0.0, -1.97, 12.7], [-1.71, -2.96, 14.11], [-1.71, -0.98, 15.52], [0.0, -1.97, 18.43], [-1.71, -2.96, 19.84], [-1.71, -0.98, 21.24], [0.02, -1.96, 24.1], [-1.71, -2.96, 25.46], [-1.66, -1.05, 26.95], [1.7, -10.84, 6.98], [-3.42, -0.01, 8.39], [-0.0, -9.85, 9.79], [1.71, -10.84, 12.7], [-3.41, 0.0, 14.11], [0.0, -9.85, 15.52], [1.71, -10.84, 18.43], [-3.41, 0.0, 19.84], [0.0, -9.85, 21.24], [1.73, -10.84, 24.15], [-3.37, -0.01, 25.53], [0.03, -9.85, 27.0], [-5.12, -10.84, 6.98], [-0.0, -0.01, 8.39], [-6.83, -9.85, 9.79], [-5.12, -10.84, 12.7], [0.0, 0.0, 14.11], [-6.82, -9.85, 15.52], [-5.12, -10.84, 18.43], [0.0, 0.0, 19.84], [-6.82, -9.85, 21.24], [-5.08, -10.83, 24.16], [-10.2, -0.02, 25.52], [-6.82, -9.88, 27.0], [-4.98, -4.52, 39.04], [-7.0, -5.6, 39.12], [-7.0, -5.59, 36.74], [-4.98, -4.52, 36.78], [-4.98, -4.52, 34.42], [-7.0, -5.6, 34.42], [-6.99, -5.6, 32.06], [-4.97, -4.52, 32.03], [-4.97, -4.51, 29.71], [-6.97, -5.61, 29.8], [-5.92, -7.75, 39.04], [2.31, -8.82, 39.12], [2.31, -8.82, 36.74], [-5.92, -7.75, 36.78], [-5.91, -7.75, 34.42], [2.31, -8.82, 34.42], [2.31, -8.81, 32.06], [-5.9, -7.74, 32.05], [-5.9, -7.72, 29.7], [2.31, -8.81, 29.81], [1.22, -6.67, 39.04], [-0.79, -7.75, 39.12], [-0.8, -7.74, 36.74], [1.22, -6.67, 36.78], [1.22, -6.67, 34.42], [-0.79, -7.75, 34.42], [-0.79, -7.75, 32.06], [1.23, -6.67, 32.07], [1.24, -6.69, 29.72], [-0.78, -7.76, 29.8], [-1.88, -5.6, 39.04], [-3.9, -6.67, 39.12], [-3.9, -6.67, 36.74], [-1.88, -5.6, 36.78], [-1.88, -5.6, 34.42], [-3.9, -6.67, 34.42], [-3.89, -6.68, 32.05], [-1.87, -5.6, 32.04], [-1.86, -5.64, 29.71], [-3.87, -6.67, 29.79], [-7.16, -0.22, 39.04], [-9.17, -1.3, 39.12], [-9.17, -1.3, 36.74], [-7.16, -0.22, 36.78], [-7.15, -0.22, 34.42], [-9.17, -1.3, 34.42], [-9.17, -1.3, 32.05], [-7.16, -0.23, 32.04], [-7.17, -0.23, 29.69], [-9.2, -1.32, 29.79], [-6.85, -10.97, 39.04], [-2.04, -0.23, 39.12], [-2.04, -0.22, 36.74], [-6.85, -10.97, 36.78], [-6.84, -10.97, 34.42], [-2.03, -0.22, 34.42], [-2.04, -0.22, 32.06], [-6.84, -10.96, 32.05], [-6.86, -10.93, 29.71], [-2.06, -0.18, 29.8], [0.29, -9.89, 39.04], [-1.73, -10.97, 39.12], [-1.73, -10.97, 36.74], [0.29, -9.9, 36.78], [0.29, -9.89, 34.42], [-1.72, -10.97, 34.42], [-1.73, -10.97, 32.06], [0.29, -9.89, 32.08], [0.29, -9.89, 29.73], [-1.74, -10.96, 29.8], [-2.81, -8.82, 39.04], [-4.83, -9.9, 39.12], [-4.83, -9.89, 36.74], [-2.81, -8.82, 36.78], [-2.81, -8.82, 34.42], [-4.83, -9.89, 34.42], [-4.83, -9.89, 32.05], [-2.81, -8.83, 32.05], [-2.81, -8.85, 29.7], [-4.84, -9.9, 29.79], [-8.09, -3.45, 39.04], [0.14, -4.52, 39.12], [0.13, -4.52, 36.74], [-8.09, -3.45, 36.78], [-8.08, -3.45, 34.42], [0.14, -4.52, 34.42], [0.14, -4.53, 32.05], [-8.08, -3.45, 32.04], [-8.07, -3.47, 29.7], [0.15, -4.56, 29.79], [-0.95, -2.37, 39.04], [-2.97, -3.45, 39.12], [-2.97, -3.45, 36.74], [-0.95, -2.37, 36.78], [-0.95, -2.37, 34.42], [-2.97, -3.45, 34.42], [-2.96, -3.45, 32.05], [-0.95, -2.37, 32.04], [-0.96, -2.36, 29.71], [-2.96, -3.41, 29.79], [-4.05, -1.3, 39.04], [-6.07, -2.37, 39.12], [-6.07, -2.37, 36.74], [-4.05, -1.3, 36.78], [-4.05, -1.3, 34.42], [-6.07, -2.37, 34.42], [-6.07, -2.37, 32.05], [-4.06, -1.29, 32.05], [-4.07, -1.27, 29.71], [-6.08, -2.37, 29.79]], "largest_force_eV_per_A": 0.041}, "notes_on_the_results": {"known_limit": "Against measurements of liquid metals on crystals with a gap, this method's works of separation did worse than predicting no change. They are those of ideal, clean faces, and can be many times the measured ones, above all on diamond, SiC and nitrides. ", "warnings": ["The Fermi level has reached r²SCAN's own conduction band, whose carriers hold it back, so the barriers are less sure. The edges are read just behind the relaxed atoms."]}, "run_times": ["structure search with the learned potential PET-MAD and D3 (254 atoms): 294 s on 16 vCPUs (AMD EPYC).", "r²SCAN+rVV10 potentials and edges of a bulk crystal in our DFT code (3 atoms): 9 s on 16 vCPUs (Intel Xeon).", "HSE06 band edges of a bulk crystal in our DFT code (3 atoms): 12 s on 16 vCPUs (Intel Xeon).", "r²SCAN+rVV10 relaxation of a slab in our DFT code, 3 runs (110 to 254 atoms): 47 to 544 s each on 16 vCPUs (AMD EPYC).", "r²SCAN+rVV10 single point of a slab in our DFT code (254 atoms): 571 s on 60 vCPUs (AMD EPYC).", "r²SCAN+rVV10 single point of a slab in our DFT code, 2 runs (110 to 144 atoms): 156 to 254 s each on 16 vCPUs (Intel Xeon)."]}